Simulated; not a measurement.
{"material": "F-43m BN(110) on Pnma P₂O₅(100)", "family": "junctions of semiconductors and insulators", "design": {"substrate": "P2O5", "film": "BN F-43m", "fit": 1}, "method": "One abrupt interface between two stoichiometric slabs in vacuum, at 0 K, with the film strained to the substrate. Indices are on the axes of each space group's standard setting. Each crystal was relaxed beforehand in r²SCAN+rVV10 in VASP. The learned potential PET-MAD ranked its faces and endings, and with D3 chose the arrangement, and but for magnetic metals and some other magnets set the film's thinning and inner displacements and each slab's far face, which DFT holds as they are. r²SCAN+rVV10 in our DFT code (PAW, 480 eV, dipole correction) relaxed up to 6 Å on each side of the interface, and the same atoms of each slab alone, for up to three pairs of endings. The values are those of the pair with the highest work of separation less the cost of its two cuts, which is the potential's less what the bare slabs gain in DFT. Band edges are those of the unstrained bulk crystals in HSE06, plus any spin–orbit shift from r²SCAN in VASP, lined up by the atoms' potentials in each slab's middle, and followed to the interface along any field there.", "check_against_measurements": {"summary": "The valence offsets were compared with published measurements on 103 pairs, whatever face was measured, and the conduction offsets on 40, many of them derived from measured gaps. They were 0.91 and 0.93 eV off (root mean square). Half of the valence offsets were within 0.38 eV, but 19 missed by over 1 eV, and the worst by 3.9 eV. Sorted afterwards, those with a face that is said to be made neutral by a partly filled plane, or with a warning of a field, did no better than predicting no change, and those with a gap of over 6 eV were about 1.2 eV off. The work and the dipole are unchecked. About a fifth of the library was added after this comparison: most of its magnets, ordered alloys and semimetals, every crystal of over 24 atoms, and those with Pr, Nd or a noble gas.", "properties": {"valence offset": {"bar": "missed, with a mean error in a change of 0.92 eV, against a bar of 0.35 and 1.76 for predicting no change", "least_change_taken_as_resolved": "0.95 eV"}, "conduction offset": {"bar": "missed, with a mean error in a change of 0.70 eV, against a bar of 0.35 and 1.42 for predicting no change", "least_change_taken_as_resolved": "0.95 eV"}}}, "known_limit": "Our DFT code often warns that a k-mesh, which is shifted off Γ, lacks the crystal's symmetry. For 107 bulk crystals with that warning, the HSE06 gaps were within 0.1 eV of VASP's. Its effect on the slabs is untested.", "warnings": ["Only those faces of P₂O₅ that have small cells were tried, so it may have one of lower energy.", "Nothing tests how far the two crystals would react in time, or whether this interface could be grown. Other faces, endings or oxygen contents can give very different values."], "substrate": {"formula": "P2O5", "space_group": "Pnma", "lattice_lengths_A": [9.046, 4.888, 7.095], "face": "(100)", "cells_in_the_ending": 1, "outer_planes_before_relaxing": "O, P at 1.4 Å, O₃ at 1.7 Å, PO at 2.6 Å", "on_the_relaxed_bare_face": "each element's outermost atom lies at a depth of 0.0 Å for O and 1.3 Å for P", "hse06_gap_eV": 7.61, "r2scan_rvv10_gap_without_spin_orbit_coupling_eV": 6.35, "spin_orbit_coupling_included": false, "bare_ionisation_energy_eV": 10.91, "bare_electron_affinity_eV": 3.3}, "film": {"formula": "BN", "space_group": "F-43m", "lattice_lengths_A": [3.611, 3.611, 3.611], "face": "(110)", "cells_in_the_ending": 1, "outer_planes_before_relaxing": "BN, BN at 1.3 Å, BN at 2.6 Å", "on_the_relaxed_bare_face": "each element's outermost atom lies at a depth of 0.0 Å for N and 0.2 Å for B", "note": "The lattice lengths are the unstrained crystal's, and the bare levels the strained film's.", "hse06_gap_eV": 5.79, "r2scan_rvv10_gap_without_spin_orbit_coupling_eV": 4.96, "spin_orbit_coupling_included": false, "bare_ionisation_energy_eV": 7.86, "bare_electron_affinity_eV": 2.07}, "fit": "4 cells of BN(110) on 1 of P₂O₅(100), with [1-10] along [010], in 34.7 Å² and 144 atoms; the film is strained by −1.8% and −4.3% in the plane and +0.4% along its normal", "values": {"valence_offset_eV": 4.1, "conduction_offset_eV": 2.29, "work_of_separation_J_per_m2": 0.26, "shortest_distance_across_A": 1.86, "interface_dipole_eV": 1.06, "alignment": "staggered (type II), with the lower conduction edge in P₂O₅ and the higher valence edge in BN"}, "standard_errors": {}, "definitions": {"valence_offset_eV": "The film's valence edge less the substrate's.", "conduction_offset_eV": "The film's conduction edge less the substrate's.", "work_of_separation_J_per_m2": "The energy to part the interface into two relaxed slabs, with the film still strained.", "shortest_distance_across_A": "The shortest distance between an atom of the substrate and one of the film.", "interface_dipole_eV": "How far joining raises the film's levels against the substrate's, from where a common vacuum level puts them."}, "search": ["the learned potential PET-MAD, with D3's dispersion, relaxed 32 placings, and has a work of separation of 0.61 J/m² for this one", "P₂O₅ ends, before relaxing and in one cell of its face, in O, P at 1.4 Å, O₃ at 1.7 Å, PO at 2.6 Å", "BN ends, before relaxing and in one cell of its face, in BN, BN at 1.3 Å, BN at 2.6 Å"], "other_endings": [], "bonding": "shortest distance across 1.86 Å (B–O, the film's atom first); contacts within 1.17 times their covalent radii and 0.7 Å of both atoms' shortest: none", "structure": {"cell_A": [[4.888, 0.0, 0.0], [0.0, 7.095, 0.0], [0.0, 0.0, 48.0]], "symbols": "O P O O O O P P O O O O P O O P O O O O P P O O O O P O O P O O O O P P O O O O P O O P O O O O P P O O O O P O B N B N B N B N B N B N B N B N B N B N B N B N B N B N B N B N B N B N B N B N B N B N B N B N B N B N B N B N B N B N B N B N B N B N B N B N B N B N B N B N B N B N B N B N", "substrate_atoms": 56, "positions_from_the_learned_potential_A": [[3.65, 6.56, 7.38], [3.67, 5.93, 8.68], [0.01, 4.97, 8.96], [2.45, 4.96, 8.98], [3.67, 2.23, 9.08], [3.67, 6.87, 9.96], [1.22, 4.91, 9.97], [3.66, 1.34, 10.22], [1.22, 3.37, 10.32], [1.22, 5.88, 11.04], [0.01, 1.43, 11.21], [2.43, 1.43, 11.21], [1.22, 2.37, 11.53], [3.67, 4.16, 11.88], [1.22, 2.89, 12.88], [3.67, 4.65, 13.25], [4.88, 5.58, 13.59], [2.45, 5.58, 13.59], [3.67, 1.13, 13.68], [3.67, 3.62, 14.43], [1.22, 5.63, 14.57], [3.67, 2.08, 14.76], [1.22, 0.07, 14.91], [1.22, 4.67, 15.66], [0.01, 2.03, 15.74], [2.44, 2.03, 15.74], [1.22, 1.11, 16.08], [3.67, 6.48, 16.41], [1.22, 0.62, 17.45], [3.67, 5.99, 17.78], [4.88, 5.06, 18.12], [2.45, 5.06, 18.12], [3.67, 2.42, 18.2], [3.67, 7.03, 18.95], [1.22, 5.02, 19.1], [3.67, 1.47, 19.28], [1.22, 3.48, 19.43], [1.22, 5.97, 20.18], [0.01, 1.51, 20.26], [2.44, 1.51, 20.26], [1.22, 2.44, 20.59], [3.66, 4.17, 20.94], [1.22, 2.93, 21.98], [3.67, 4.71, 22.28], [4.88, 5.65, 22.62], [2.46, 5.66, 22.63], [3.66, 1.19, 22.8], [3.66, 3.71, 23.52], [1.22, 5.72, 23.6], [3.67, 2.18, 23.85], [1.22, 0.2, 23.88], [1.22, 4.85, 24.75], [4.89, 2.12, 24.86], [2.45, 2.11, 24.87], [1.22, 1.18, 25.1], [1.22, 0.53, 26.39], [1.22, 6.81, 40.38], [2.44, 6.14, 40.62], [2.44, 5.22, 39.35], [1.22, 4.35, 39.33], [1.22, 3.45, 38.01], [2.44, 6.11, 38.03], [2.44, 5.23, 36.75], [1.22, 4.33, 36.75], [1.22, 7.0, 35.47], [2.44, 6.11, 35.47], [2.44, 5.23, 34.19], [1.22, 4.33, 34.19], [1.22, 3.45, 32.91], [2.44, 6.11, 32.91], [2.44, 5.23, 31.63], [1.22, 4.33, 31.63], [1.22, 3.44, 30.37], [2.44, 6.11, 30.36], [2.44, 5.23, 29.04], [1.22, 4.34, 29.08], [1.22, 3.29, 28.03], [2.44, 6.08, 27.8], [1.22, 3.27, 40.38], [2.44, 2.59, 40.62], [2.44, 1.68, 39.35], [1.22, 0.8, 39.33], [1.22, 7.0, 38.01], [2.44, 2.56, 38.03], [2.44, 1.68, 36.75], [1.22, 0.79, 36.75], [1.22, 3.45, 35.47], [2.44, 2.56, 35.47], [2.44, 1.68, 34.19], [1.22, 0.79, 34.19], [1.22, 7.0, 32.91], [2.44, 2.56, 32.91], [2.44, 1.68, 31.63], [1.22, 0.79, 31.63], [1.22, 7.01, 30.33], [2.44, 2.55, 30.35], [2.43, 1.66, 29.01], [1.22, 0.79, 29.02], [1.22, 6.86, 27.76], [2.44, 2.62, 27.78], [3.66, 6.81, 40.38], [4.88, 6.14, 40.62], [4.88, 5.22, 39.35], [3.66, 4.35, 39.33], [3.66, 3.45, 38.01], [4.88, 6.11, 38.03], [4.88, 5.23, 36.75], [3.66, 4.33, 36.75], [3.66, 7.0, 35.47], [4.88, 6.11, 35.47], [4.88, 5.23, 34.19], [3.66, 4.33, 34.19], [3.66, 3.45, 32.91], [4.88, 6.11, 32.91], [4.88, 5.23, 31.63], [3.66, 4.33, 31.63], [3.66, 3.45, 30.37], [4.88, 6.11, 30.36], [0.0, 5.23, 29.04], [3.66, 4.34, 29.09], [3.66, 3.29, 28.03], [4.88, 6.08, 27.8], [3.66, 3.27, 40.38], [4.88, 2.59, 40.62], [4.88, 1.68, 39.35], [3.66, 0.8, 39.33], [3.66, 7.0, 38.01], [4.88, 2.56, 38.03], [4.88, 1.68, 36.75], [3.66, 0.79, 36.75], [3.66, 3.45, 35.47], [4.88, 2.56, 35.47], [4.88, 1.68, 34.19], [3.66, 0.79, 34.19], [3.66, 7.0, 32.91], [4.88, 2.56, 32.91], [4.88, 1.68, 31.63], [3.66, 0.79, 31.63], [3.66, 7.0, 30.36], [4.88, 2.55, 30.35], [0.0, 1.66, 29.01], [3.66, 0.79, 29.03], [3.66, 6.76, 28.0], [4.88, 2.62, 27.78]], "relaxed_positions_A": [[3.65, 6.56, 7.38], [3.67, 5.93, 8.68], [0.01, 4.97, 8.96], [2.45, 4.96, 8.98], [3.67, 2.23, 9.08], [3.67, 6.87, 9.96], [1.22, 4.91, 9.97], [3.66, 1.34, 10.22], [1.22, 3.37, 10.32], [1.22, 5.88, 11.04], [0.01, 1.43, 11.21], [2.43, 1.43, 11.21], [1.22, 2.37, 11.53], [3.67, 4.16, 11.88], [1.22, 2.89, 12.88], [3.67, 4.65, 13.25], [4.88, 5.58, 13.59], [2.45, 5.58, 13.59], [3.67, 1.13, 13.68], [3.67, 3.62, 14.43], [1.22, 5.63, 14.57], [3.67, 2.08, 14.76], [1.22, 0.07, 14.91], [1.22, 4.67, 15.66], [0.01, 2.03, 15.74], [2.44, 2.03, 15.74], [1.22, 1.11, 16.08], [3.67, 6.48, 16.41], [1.22, 0.62, 17.45], [3.67, 5.99, 17.78], [4.88, 5.06, 18.12], [2.45, 5.06, 18.12], [3.67, 2.42, 18.2], [3.67, 7.03, 18.95], [1.22, 5.02, 19.1], [3.67, 1.47, 19.28], [1.22, 3.48, 19.43], [1.22, 5.97, 20.18], [0.01, 1.51, 20.26], [2.44, 1.51, 20.26], [1.22, 2.45, 20.61], [3.66, 4.18, 20.95], [1.23, 2.95, 21.98], [3.66, 4.72, 22.31], [4.87, 5.67, 22.62], [2.45, 5.67, 22.61], [3.66, 1.22, 22.79], [3.66, 3.73, 23.52], [1.22, 5.75, 23.6], [3.67, 2.19, 23.86], [1.22, 0.23, 23.84], [1.22, 4.86, 24.74], [4.89, 2.14, 24.85], [2.45, 2.13, 24.86], [1.22, 1.18, 25.12], [1.21, 0.46, 26.36], [1.21, 6.7, 40.53], [2.44, 6.02, 40.77], [2.44, 5.11, 39.5], [1.21, 4.23, 39.48], [1.22, 3.33, 38.16], [2.44, 5.99, 38.18], [2.44, 5.11, 36.9], [1.22, 4.22, 36.9], [1.22, 6.88, 35.62], [2.44, 5.99, 35.62], [2.44, 5.11, 34.34], [1.22, 4.22, 34.34], [1.22, 3.34, 33.06], [2.44, 5.99, 33.06], [2.44, 5.11, 31.78], [1.22, 4.22, 31.78], [1.21, 3.32, 30.52], [2.43, 5.99, 30.5], [2.44, 5.1, 29.18], [1.21, 4.22, 29.22], [1.22, 3.18, 28.16], [2.44, 5.98, 27.93], [1.21, 3.15, 40.53], [2.44, 2.47, 40.77], [2.44, 1.56, 39.5], [1.21, 0.68, 39.48], [1.22, 6.88, 38.16], [2.44, 2.44, 38.18], [2.44, 1.56, 36.9], [1.22, 0.67, 36.9], [1.22, 3.34, 35.62], [2.44, 2.44, 35.62], [2.44, 1.56, 34.34], [1.22, 0.67, 34.34], [1.22, 6.88, 33.06], [2.44, 2.44, 33.06], [2.44, 1.56, 31.78], [1.22, 0.67, 31.78], [1.21, 6.88, 30.5], [2.44, 2.43, 30.49], [2.44, 1.54, 29.16], [1.22, 0.67, 29.16], [1.21, 6.72, 28.02], [2.44, 2.51, 27.9], [3.66, 6.7, 40.53], [4.88, 6.02, 40.77], [4.88, 5.11, 39.5], [3.66, 4.23, 39.48], [3.66, 3.33, 38.16], [4.88, 5.99, 38.18], [4.88, 5.11, 36.9], [3.66, 4.22, 36.9], [3.66, 6.88, 35.62], [4.88, 5.99, 35.62], [4.88, 5.11, 34.34], [3.66, 4.22, 34.34], [3.66, 3.34, 33.06], [4.88, 5.99, 33.06], [4.88, 5.11, 31.78], [3.66, 4.22, 31.78], [3.66, 3.32, 30.52], [4.88, 5.99, 30.5], [-0.01, 5.1, 29.18], [3.66, 4.22, 29.23], [3.66, 3.19, 28.16], [4.87, 5.97, 27.93], [3.66, 3.15, 40.53], [4.88, 2.47, 40.77], [4.88, 1.56, 39.5], [3.66, 0.68, 39.48], [3.66, 6.88, 38.16], [4.88, 2.44, 38.18], [4.88, 1.56, 36.9], [3.66, 0.67, 36.9], [3.66, 3.34, 35.62], [4.88, 2.44, 35.62], [4.88, 1.56, 34.34], [3.66, 0.67, 34.34], [3.66, 6.88, 33.06], [4.88, 2.44, 33.06], [4.88, 1.56, 31.78], [3.66, 0.67, 31.78], [3.65, 6.88, 30.51], [4.88, 2.43, 30.49], [-0.0, 1.54, 29.15], [3.66, 0.67, 29.17], [3.66, 6.66, 28.14], [4.88, 2.51, 27.9]], "largest_force_eV_per_A": 0.182}, "run_times": ["structure search with the learned potential PET-MAD and D3 (144 atoms): 517 s on 16 vCPUs (AMD EPYC).", "r²SCAN+rVV10 potentials and edges of a bulk crystal in our DFT code, 2 runs (2 to 28 atoms): 5 to 7 s each on 16 vCPUs (AMD EPYC).", "HSE06 band edges of a bulk crystal in our DFT code (28 atoms): 6 s on 60 vCPUs (AMD EPYC).", "HSE06 band edges of a bulk crystal in our DFT code (2 atoms): 6 s on 16 vCPUs (AMD EPYC).", "r²SCAN+rVV10 relaxation of a slab in our DFT code, 3 runs (56 to 144 atoms): 47 to 632 s each on 16 vCPUs (AMD EPYC, Intel Xeon).", "r²SCAN+rVV10 single point of a slab in our DFT code, 3 runs (56 to 144 atoms): 18 to 74 s each on 16 vCPUs (AMD EPYC)."]}